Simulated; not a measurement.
{"series": "Substitutional In at the ⟨100⟩ edge dislocation in bcc elements", "what_changes": "the host", "about": "These values are gathered from the members' own records, and the series may have further members that aren't given here. A pair of members is compared in the methods that have both. The methods disagree on it if two put it in opposite orders, each by more than any stated margin, and it's otherwise too close to tell if one is within that margin. Signs are counted likewise. A percentage is null where the mean size is within the margin. Agreement between methods doesn't show that they're right.", "quantities": [{"quantity": "the binding energy at the best place found, in eV (positive for attraction)", "methods_and_checks": ["Plane-wave PAW DFT, on periodic arrays of dislocations 1 to 4 nm apart. PBEsol relaxed the structures, or RPBE those of Fe, Co and Ni, and the other methods are single points. This kind of calculation narrowly missed its check against measurements. r²SCAN gave 9 of 13 bindings within a factor of 1.5 (median error 18%), while H in Al, N in Fe, O in Ta and Ag in Al were 36 to 70% too weak. Differences between like cases had 13 of 16 signs right, but a median error of 53%, where 50% was allowed. That covers only the hosts Al, Fe, Ni, Cu, Ag, Ta and W."], "members": [{"member": "Mo", "PBEsol": 1.46, "r²SCAN": 1.48, "RPBE": 1.45}, {"member": "Ta", "PBEsol": 0.31, "r²SCAN": 0.21, "RPBE": 0.3}, {"member": "W", "PBEsol": 1.7, "r²SCAN": 1.7, "RPBE": 1.68}], "agreement": {"margin": 0.03, "all methods": {"on_each_member's_sign": {"agree": 3, "disagree": 0}, "on_each_pair's_order": {"agree": 3, "disagree": 0}}, "r²SCAN against PBEsol": {"on_each_member's_sign": {"agree": 3, "disagree": 0}, "on_each_pair's_order": {"agree": 3, "disagree": 0}, "mean_difference": -0.0267, "mean_absolute_difference_as_percent_of_the_mean_size": 3.5, "mean_absolute_difference_in_changes_between_members_as_percent_of_their_mean_size": 8.6}, "RPBE against PBEsol": {"on_each_member's_sign": {"agree": 3, "disagree": 0}, "on_each_pair's_order": {"agree": 3, "disagree": 0}, "mean_difference": -0.0133, "mean_absolute_difference_as_percent_of_the_mean_size": 1.2, "mean_absolute_difference_in_changes_between_members_as_percent_of_their_mean_size": 0.7}}}]}